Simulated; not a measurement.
{"formula": "Ra2NiCoS4", "space_group": "P4mm", "property": "orbital make-up of the electronic states", "method": {"name": "r²SCAN, with Löwdin's projections of the states", "program": "our DFT code", "known_error": "In our tests on 61 crystals, our DFT code and VASP agreed within 0.05 eV on a centre and 1 point on a share nine times in ten, but another choice of orbitals often changes a share by 10 to 60% of itself, and typically moves a centre by 0.1 eV, or by 0.3 for an early metal's d and 0.7 for a metal's p."}, "notes": ["Our DFT code projects the states on free atoms' orbitals, made orthogonal by Löwdin's method, and our own script averages over energy, so counts and shares are approximate.", "A shell's centre is the mean energy of the middle 80% of its filled states, over all its element's atoms, and its marks are the means around their 10% and 90% points. Its count includes its share of the bonds, so a formally empty shell has one too.", "Energies are from the Fermi level, and states are counted down to −12 eV, or −17 for S 3p. A shell may have gaps between its marks, so its centre is a mean and needn't be a level. Weight in a distant band can pull a mark far out, and the centre too.", "Densities of states are of both spins, and are converged to about 5%, except beside narrow peaks and in dips. Those at the Fermi level are averaged over about 0.1 eV, so beside a steep edge they take in its tail.", "The rest of the states lies in shells that aren't named, such as most elements' outer s, or in no orbital, as between the atoms. Most metals' empty p shells aren't projected on, so their neighbours' counts and shares take in part of that weight.", "The empty d shell of Ra is projected on for the shares, and not for the counts.", "The d shell of Ra is wide enough to take in part of the neighbours' states, so its weight at the Fermi level can be too high.", "The values leave out spin–orbit coupling.", "The remaining notes are on the crystal's structure and ground state.", "Nearly all the compounds of Ra from which the hull is built are copies of like elements' compounds, so a missing competing phase is likelier than usual.", "r²SCAN can give a metal moments that are too large, or that the real one lacks, and can choose the wrong order."], "caution": "The crystal's structure or ground state is in some doubt; see the notes after the results.", "values": {"filled_shells": {"Ni 3d": {"electrons_per_atom": 8.5, "centre_eV": -2.96, "lower_mark_eV": -4.8, "upper_mark_eV": -1.4}, "Co 3d": {"electrons_per_atom": 7.5, "centre_eV": -3.1, "lower_mark_eV": -5.0, "upper_mark_eV": -1.1}, "S 3p": {"electrons_per_atom": 5.2, "centre_eV": -3.18, "lower_mark_eV": -5.7, "upper_mark_eV": -1.4}}, "states_at_the_fermi_level_per_eV_per_atom": 0.17, "mean_states_per_eV_per_atom_in_ranges_from_the_fermi_level": {"−1.5 to 0 eV": 0.42, "−0.3 to 0 eV": 0.083, "0 to 0.3 eV": 0.41, "0 to 1.5 eV": 0.37}, "shares_at_the_fermi_level_percent": {"Ni 3d": 43, "S 3p": 24, "Co 3d": 22, "Ra 6d": 6, "the rest": 4}, "states_at_the_fermi_level_per_eV_per_atom_of_its_element": {"Ra 6d": 0.042, "Ni 3d": 0.58, "Co 3d": 0.29, "S 3p": 0.079}}, "structure": {"cell": {"a": 4.619, "c": 9.038}, "sites": [["Ra", "1a", 0, 0, 0], ["Ra", "1b", 0.5, 0.5, 0.3961], ["Ni", "1a", 0, 0, 0.6136], ["Co", "1b", 0.5, 0.5, 0.7814], ["S", "1a", 0, 0, 0.3569], ["S", "1b", 0.5, 0.5, 0.0356], ["S", "2c", 0.5, 0, 0.6929]], "relaxed_in": "r²SCAN", "starting_structure": "a guess, made by putting other elements into another crystal's structure, with its cell estimated from like compounds, by learned potentials and a fit to DFT's volumes"}, "ground_state": {"method": "r²SCAN", "program": "our DFT code", "energy_above_hull_meV_per_atom": 29, "magnetic_order": "antiferromagnetic"}, "notes_on_the_results": {"notes": ["Within 1.5 eV of the Fermi level the density of states, per eV and atom and averaged over about 0.1 eV, is highest (1.15) at the lower end of that range. Within 1.5 eV of the Fermi level it is lowest (0.075) at −0.20 eV.", "The remaining notes are on the crystal's structure and ground state.", "The ground state's bands, in r²SCAN, touch or overlap only slightly, and that functional can close a real gap.", "Spin–orbit coupling takes the ground state's density of states at the Fermi level from 0.17 to 0.29 per eV per atom."]}, "run_times": {"this_property": ["Our DFT code, r²SCAN single point with density of states, 2 runs (16 atoms, 144 k-points, 800-point k-mesh for the density of states, spin-polarised): 6.5 to 8.2 min each on 16 vCPUs (Intel Xeon).", "Of these, the runs added for the analysis of the shells (methods run: r²SCAN) used 1.7 vCPU-hours.", "Of these, the runs added for the analysis of the Fermi level (methods run: r²SCAN) used 2.2 vCPU-hours.", "A calculation may also rest on runs that weren't added for it."]}}